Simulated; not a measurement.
{"formula": "Fr4AuCl3", "space_group": "Cmmm", "property": "relaxed structure and formation energy", "method": {"name": "r²SCAN+rVV10", "program": "our DFT code", "known_error": "On compounds with a large volume per atom in our tests, it missed measured formation enthalpies by 0.06 eV per atom and volumes by 1.7% on average."}, "notes": ["A learned potential took the relaxation's first steps, and DFT finished it. No distortion of lower symmetry was looked for, except any that an order of spins or orbitals brings, so the crystal may be unstable against one.", "The values with spin–orbit coupling rest on a further run, with no atom moved. All the others leave it out. In our tests on six compounds, our DFT code and VASP differed by 0.01 eV per atom on average in the coupling's effect on the formation energy.", "The hull is built from a list of measured and predicted phases of these elements, in the same method. Most of those were relaxed by a learned potential and then loosely by DFT, which in a few left the potential's cell as it was.", "A label such as Fr1 counts that element's sites, in the structure's order.", "The formation energy is relative to bcc Fr (a calculated form, as the solid has never been made), fcc Au and Cl₂ molecules.", "Our list of phases has no other structure of this formula, so none was compared.", "Nearly all the compounds of Fr from which the hull is built are copies of like elements' compounds, so a missing competing phase is likelier than usual.", "Francium has no stable isotope, so this crystal is radioactive.", "In our tests on compounds of Rh, Ir, Pd, Pt or Au with oxygen or a halogen, the gap in r²SCAN+rVV10 was typically 30 to 50% narrower than HSE06's, which may itself be too wide."], "structure": {"cell": {"a": 10.078, "b": 14.208, "c": 5.011}, "sites": [["Fr", "4g", 0.2442, 0, 0], ["Fr", "4j", 0, 0.2476, 0.5], ["Au", "2c", 0.5, 0, 0.5], ["Cl", "2d", 0, 0, 0.5], ["Cl", "4e", 0.25, 0.25, 0]], "relaxed_in": "r²SCAN+rVV10", "before_relaxation": {"source": "a guess, made by putting other elements into another crystal's structure, with its cell estimated from like compounds, by learned potentials and a fit to DFT's volumes", "space_group": "Cmmm", "cell": {"a": 10.167, "b": 14.338, "c": 5.053}, "sites": [["Fr", "4g", 0.245, 0, 0], ["Fr", "4j", 0, 0.2475, 0.5], ["Au", "2c", 0.5, 0, 0.5], ["Cl", "2d", 0, 0, 0.5], ["Cl", "4e", 0.25, 0.25, 0]]}}, "values": {"formation_energy_eV_per_atom": -1.703, "energy_above_hull_meV_per_atom": 66, "band_gap_eV": 3.33, "gap_is_direct": false, "least_direct_gap_eV": 3.56, "density_g_per_cm3": 5.53, "volume_Å3_per_atom": 44.85, "magnetic_order": "none", "formation_energy_with_spin_orbit_eV_per_atom": -1.692, "band_gap_with_spin_orbit_eV": 3.24, "least_direct_gap_with_spin_orbit_eV": 3.46, "dimensions_of_bonding": 3, "is_polar": false, "nearest_neighbours_Å": {"Fr–Cl": 3.51, "Fr–Au": 3.59}, "neighbours": {"Fr1": "4 Cl (2 at 3.51 and 2 at 3.55 Å) and 2 Au at 3.60 Å [FrCl₄, with angles of 91 and 178°]", "Fr2": "5 Cl (1 at 3.52 and 4 at 3.55 Å) and 1 Au at 3.59 Å", "Au": "6 Fr (2 at 3.59 and 4 at 3.60 Å) [octahedron]", "Cl1": "6 Fr (4 at 3.51 and 2 at 3.52 Å)", "Cl2": "6 Fr at 3.55 Å"}, "lowest_mixture_of_other_formulas": [{"formula": "FrCl", "space_group": "Pm-3m", "share_of_atoms": 0.75, "formation_energy_eV_per_atom": -2.266, "structure_is_by_analogy": true}, {"formula": "FrAu", "space_group": "Cmcm", "share_of_atoms": 0.25, "formation_energy_eV_per_atom": -0.277, "structure_is_by_analogy": true}], "energy_above_that_mixture_meV_per_atom": 66}, "notes_on_the_results": {"notes": ["The relaxed crystal is itself among the listed phases, one built by analogy with a form of Cs₄AuCl₃.", "No moments survive from a start with parallel spins.", "The band gap is indirect, from the zone-boundary point k = (0.5, 0.5, 0.5) to the zone-boundary point k = (0.5, 0.5, 0). The least direct gap lies at the zone-boundary point k = (0.5, 0.5, 0). Here k is in the reciprocal axes of the conventional cell."]}, "run_times": {"relaxation_and_ground_state": ["The learned potential PET-MAD, first guess at the structure, which DFT may not use (8 atoms): 9 s on 4 vCPUs (AMD EPYC).", "Our DFT code, r²SCAN+rVV10 single point, 2 runs (8 atoms): 26 s (16 k-points) and 58 s (32 k-points, spin-polarised) on 4 vCPUs (Intel Xeon).", "Our DFT code, r²SCAN+rVV10 relaxation (8 atoms, 32 k-points, 9 steps): 3.4 min on 4 vCPUs (Intel Xeon).", "Our DFT code, r²SCAN+rVV10 relaxation (8 atoms, 120 k-points, 2 steps): 24 s on 16 vCPUs (Intel Xeon).", "Our DFT code, r²SCAN+rVV10 single point with band energies, 2 runs (8 atoms, 32 k-points): 37 s (bands at 11 k-points) and 45 s (bands at 35 k-points) on 4 vCPUs (Intel Xeon).", "Our DFT code, r²SCAN+rVV10+SOC single point with band energies (8 atoms, 16 k-points, bands at 11 k-points): 60 s on 16 vCPUs (Intel Xeon).", "Together these used 48 vCPU-minutes."]}}